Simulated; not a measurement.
{"film": "amorphous InGaZnO₄", "defect": "one F in place of an O", "series": "F atoms in place of O in amorphous InGaZnO₄, from site to site", "method": "Plane-wave PAW DFT in our DFT code, at the one k-point (¼, ¼, ¼) and at the film's own fixed lattice. r²SCAN found the structures, with the middle of a smooth cutoff at 330 eV in the searches and then at 540 eV. HSE06, DD-PBE0 and HISS are single points at those structures, at 510 eV. DD-PBE0 has 1/ε∞ = 0.276 of exact exchange, by the film's calculated ε∞, and HISS is a double range-separated hybrid. An even number of electrons was relaxed without spin, and then tested for a lower magnetic state in r²SCAN, but not in the hybrids. \"HSE06, relaxed\" is no single point, but has each structure converged again in HSE06. At each charge DFT relaxed starting structures about the site. Where a first round of those gave a form of the wanted sort, with an even number of electrons, a learned potential proposed more. The lowest form of that sort was taken, which needn't be the lowest in the cell. Where hops were searched, it then settled, step by step, into any lower minimum that it reaches with its charge kept, either over less than 0.2 eV or, if that minimum is no hop away, by a way no higher than its lowest hop. The film wasn't annealed about it. At +1 it's the ion F⁻ at the chosen O's site, or within 2.5 Å of it. At −1, r²SCAN searched for a form that traps two further electrons on metals, of which one lies within 4.2 Å of that site or of the ion. Where there is none, or the level (+1/−1) lies over the conduction edge, it's a shallow donor as far as this search shows, and any such trap is at most metastable. Its starts had the ion at or beside its site, so that form and level are for an ion that has had no time to diffuse away. Parting into a neutral vacancy and a distant ion is often lower, and is estimated apart, where both were calculated. That adds the vacancy's formation energy to that of the added ion that is its cell's lowest in r²SCAN, with no interaction or barrier. Charge 0 wasn't searched, since all three traps of one electron that we tested gave it to the band in a larger cell. A hop moves the defect by over 1.5 Å, or changes which anions are bonded to each other. It keeps its charge all the way, and in r²SCAN has a barrier back of at least 0.15 eV. Ways on which the charge leaves for a band weren't aimed at, and don't count. A move of under 2.5 Å counts only if the ion both loses a metal and gains one. Changing places with an O was hardly searched. A hop may only cross the void that it's in, and leaving that can take several times as much, so the lowest doesn't show how mobile it is. Its hops were aimed at places between the film's atoms. Most leave its own site vacant, though an O may move in. Those by way of a second vacancy, which may be far lower, weren't searched. A hop's barrier is r²SCAN's highest saddle over the start, with no zero-point energy or correction for images. Where it has several, those within 0.1 eV of that one were tested too, and some lower ones, as where its prefactor is large. Its rate adds the waiting time over any of them that lengthens the wait by a quarter or more in some method. An untested one may still be the slowest. A rate is along that one way, and counts no time in any minimum but the start. A hop's end may fall further. A single hop may be undone, so these aren't the activation energies of diffusion. Climbing-image nudged elastic bands (NEBs) ran towards the likeliest neighbouring minima. A saddle was sought at each hump, and any that converged was relaxed down both sides, until saddles, or NEBs with no hump, joined the two ends, or a few rounds had run. The lowest hops found are given, with each sort of end in turn. Rates are from harmonic transition-state theory with quantum modes and no thermal expansion, times Skodje and Truhlar's tunnelling factor for a parabolic barrier. A prefactor is one saddle's rate divided by exp(−barrier/kT), so it includes the zero-point energy, which the barrier leaves out. Every method's rate has r²SCAN's prefactor, in which any other mode within 15 cm⁻¹ of zero counts as 15. The modes are the whole cell's, at the lower cutoff. Structures and charges are r²SCAN's. A way that was still unjoined after a few rounds of NEBs was dropped, unless those put it under every joined hop, in which case more were run. In, Ga and Zn count as bonded to O, F or N within 2.65, 2.35 and 2.5 Å, and to Cl within 0.35 more. Two anions are bonded within 2.1 Å, or 2.3 with Cl. A metal's count of O leaves out an added O₂. Its bond to O is broken or made if it passes that length by 0.15 Å on both sides.", "film's_making": "The film is modelled by 8 cubic, periodic and stoichiometric cells of 168 atoms, with no surface and no hydrogen of their own. A learned potential cooled each from a melt, at 10 K/ps from 1,900 to 700 K, at no pressure. r²SCAN relaxed the cells to zero pressure, though a cube keeps a shear stress of about 1 GPa, and aged them: it put a vacancy (neutral, and +2) or a proton at each O, or a hydride beside each metal atom, relaxed, undid that and relaxed again, and kept any form that was over 0.04 eV lower with no O–O or metal–metal bond. A wider search can still find lower ones. A sputtered or ALD film isn't made so, and its structure may differ.", "known_errors": "At 14 sites of seven such defects in two compositions, r²SCAN's search was repeated with about twice the starts and paths. Two, of F and Cl in an O's place, found lower starts and hadn't ended. Of the others' 14 lowest barriers, eight stayed within 0.05 eV, and six fell, by 3 to 23%, so a lower hop is often missed. Converged again in cells four times as large, in r²SCAN at the lower cutoff, 13 barriers moved by 0.06 eV (root mean square; 4% of their mean), and one of them by about 20%. Another, which moves 26 atoms, didn't converge there. At the same structures, 94 r²SCAN barriers, none of them O₂'s, differed in VASP by 0.05 eV (root mean square; 4% of their mean), and the oxide ion's by 9%. Against the RPA at the same structures, 131 barriers of F, Cl, N₂ and the oxide ion differed by 8% in r²SCAN, 4% in HSE06, 5% in DD-PBE0 and 14% in HISS (root mean squares, over their mean of 1.3 eV). These defects' prefactors weren't tested, and nor was the harmonic approximation.", "lab_check": "We know of no measured barrier or rate that is surely this defect's, so these values are unchecked.", "cell": {"atoms": "In24 Ga24 Zn24 O96", "side_Å": 12.93, "film's_density_g/cm³": 5.84}, "site": "cell 2, site 83 (InGaZn2), an O that was chosen at random, apart from its cell's others", "charges": [{"charge": "+1", "start": {"it_is": "a fluoride ion", "its_anions": [{"atom": "F", "its_metals_(and_how_many_O_each_has)": "Ga at 1.89 Å (3 O), In at 2.29 Å (5 O), Zn at 2.42 Å (4 O)", "Bader_charge_e": -0.79}]}, "search": "18 relaxations at neighbouring places, 20 NEBs and 19 saddles, some of which may be the same", "hops": [{"hop": "F moves to another place", "its_move_Å": 4.6, "its_metals": {"kept": "Zn", "lost": "InGa", "gained": "Zn"}, "from_its_site_at_the_start_and_the_end_Å": [0.3, 4.7], "an_O_ends_within_1_Å_of_where_it_was": false, "saddles_on_the_way": 1, "film's_change": {"furthest_move": "F by 4.60 Å", "move_over_0.5_Å": "1 F, 1 Ga, 2 O and 1 Zn", "bonds_broken": "1 Zn–O", "bonds_made": "2 Ga–O and 3 Zn–O"}, "saddle": {"its_unstable_mode_moves_most": "F", "its_anions": [{"atom": "F", "its_metals_(and_how_many_O_each_has)": "Zn at 1.94 Å (3 O), Zn at 2.31 Å (4 O), Zn at 2.33 Å (4 O), Zn at 2.35 Å (4 O)", "Bader_charge_e": -0.81}], "atoms_within_3.5_Å_of_the_moving_F_xyz": "F 0.00 0.00 0.00; Zn 1.19 0.30 -1.51; Zn 0.14 -0.58 2.23; Zn 0.30 2.17 0.77; Zn -2.16 0.24 0.90; O -0.75 1.16 2.07; O -2.20 -1.20 -0.42; O 2.08 1.48 -0.13; Ga -1.02 -2.56 -0.08; O 0.72 -1.31 -2.38; O -0.51 -2.27 1.65; O 1.98 -0.15 2.46; O -0.50 3.22 -0.59; Ga 2.97 0.88 1.29", "imaginary_wavenumber_cm⁻¹": 80}, "end": {"it_is": "a fluoride ion", "its_anions": [{"atom": "F", "its_metals_(and_how_many_O_each_has)": "Zn at 2.01 Å (3 O), Zn at 2.09 Å (3 O)", "Bader_charge_e": -0.81}]}, "end_over_the_start_eV": {"r²SCAN": 1.55, "HSE06": 1.55, "DD-PBE0": 1.53, "HISS": 1.54}, "barrier_eV": {"r²SCAN": 1.9, "HSE06": 1.9, "DD-PBE0": 1.87, "HISS": 1.87}, "barrier's_range_across_methods": {"eV": 0.03, "percent_of_their_mean": 2}, "zero-point_change_eV": 0.03, "rates": {"100 °C": {"prefactor_THz": 0.9, "log10_of_the_rate_per_second": {"r²SCAN": -13.7, "HSE06": -13.7, "DD-PBE0": -13.4, "HISS": -13.3}, "range_in_decades": 0.4}, "250 °C": {"prefactor_THz": 1.1, "log10_of_the_rate_per_second": {"r²SCAN": -6.3, "HSE06": -6.3, "DD-PBE0": -6.0, "HISS": -6.0}, "range_in_decades": 0.3}, "400 °C": {"prefactor_THz": 1.1, "log10_of_the_rate_per_second": {"r²SCAN": -2.2, "HSE06": -2.2, "DD-PBE0": -2.0, "HISS": -2.0}, "range_in_decades": 0.2}}}], "barriers_of_the_other_hops_that_were_found,_in_r²SCAN_at_the_lower_cutoff_eV": [2.25, 2.27, 2.45, 2.79], "notes": ["At the start, relaxing in HSE06 led to another structure, with a move of 0.5 Å, so that has no value."]}], "note_on_the_runs": "A run of rough relaxations has up to four, with the time of all and the steps of the longest.", "run_times": ["rough r²SCAN relaxations of a search, in our DFT code, 5 runs (168 atoms): 484 to 1,775 s each on 4 vCPUs (Intel Xeon).", "rough r²SCAN bands, with their saddles and descents, in our DFT code, 20 runs (168 atoms): 328 to 6,489 s each on 4 vCPUs (AMD EPYC, Intel Xeon).", "r²SCAN saddle search and single point, in our DFT code (168 atoms): 461 s on 8 vCPUs (Intel Xeon).", "single points in HSE06, DD-PBE0, HISS, with the search for lower states, in our DFT code, 2 runs (168 atoms): 41 to 51 s each on one H100.", "HSE06 saddle search and single point, in our DFT code (168 atoms): 36 s on one H100.", "r²SCAN relaxation and single point, in our DFT code (168 atoms): 919 s on 8 vCPUs (Intel Xeon).", "HSE06 relaxation and single point, in our DFT code (168 atoms): 26 s on one H100.", "the whole cell's rough r²SCAN force constants, by finite differences, in our DFT code, 2 runs (168 atoms): 208 to 223 s each on one H100."]}